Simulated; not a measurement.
{"material": "R-3m As(0001) on I-42d AgGaS₂(110)", "family": "metals on semiconductors and insulators", "design": {"substrate": "AgGaS2", "film": "As", "fit": 1}, "method": "One abrupt interface between two stoichiometric slabs in vacuum, at 0 K, with the film strained to the substrate. Indices are on the axes of each space group's standard setting. Each crystal was relaxed beforehand in r²SCAN+rVV10 in VASP. The learned potential PET-MAD ranked its faces and endings, and with D3 chose the arrangement, and but for magnetic metals and some other magnets set the film's thinning and inner displacements and each slab's far face, which DFT holds as they are. r²SCAN+rVV10 in our DFT code (PAW, 480 eV, dipole correction) relaxed up to 6 Å on each side of the interface, and the same atoms of each slab alone, for up to three pairs of endings. The values are those of the pair with the highest work of separation less the cost of its two cuts, which is the potential's less what the bare slabs gain in DFT. Band edges are those of the unstrained bulk crystals in HSE06, plus any spin–orbit shift from r²SCAN in VASP, lined up by the atoms' potentials in each slab's middle, and followed to the interface along any field there.", "check_against_measurements": {"summary": "The barriers were compared with published measurements on 249 pairs, whatever face was measured and with a pair's two barriers related by its measured gap, and were 0.45 eV off for electrons and 0.53 for holes (root mean square), with the largest misses on wide gaps. Their differences between two substrates under one metal beat predicting none, though for electrons only narrowly without the gaps of over 5 eV, but those between two metals on one substrate didn't: they were 0.44 eV off against 0.38, though 70% of those measured at 0.2 eV or more had the right sign. The works were compared with those of 62 pairs, mostly from liquid drops on ceramics or glass and then raised by 28% (the median by which the solid metals' calculated surface energies exceed their liquids' measured surface tensions), and were 0.76 J/m² too high on average, most of all on nitrides, SiC and diamond, and their differences were worse than predicting none (1.04 against 0.54 J/m²). The dipole is unchecked. Where two metals' barriers were calculated to differ by 0.65 eV or more, the measured difference was typically a third of that, so a ranking of metals is the calculation's, and may not hold in real contacts. The 25 electron barriers that were calculated at 0.6 eV or less, with 1.5 eV or more for holes, were 0.5 eV too low on average. About a fifth of the library was added after this comparison: most of its magnets, ordered alloys and semimetals, every crystal of over 24 atoms, and those with Pr, Nd or a noble gas. Eleven electron barriers with those metals, seven of them Cr's, were then 0.77 eV off, or 0.43 without Cr on BN, which was 2.2 eV too low. Three more were stopped unfinished.", "properties": {"electron barrier": {"bar": "missed, with an error in a change of substrate of 0.63 eV, against a bar of 0.40 and 1.31 for predicting no change", "least_change_taken_as_resolved": "0.65 eV"}, "hole barrier": {"bar": "missed, with an error in a change of substrate of 0.80 eV, against a bar of 0.40 and 1.71 for predicting no change", "least_change_taken_as_resolved": "0.8 eV"}}, "failed": {"a barrier's change between two metals on one substrate": "an error of 0.44 eV, against a bar of 0.40 and 0.38 for predicting no change", "work of separation": "an error in a change of 1.04 J/m², against a bar of 0.45 and 0.54 for predicting no change"}}, "known_limit": "Against measurements of liquid metals on crystals with a gap, this method's works of separation did worse than predicting no change. They are those of ideal, clean faces, and can be many times the measured ones, above all on diamond, SiC and nitrides. Our DFT code often warns that a k-mesh, which is shifted off Γ, lacks the crystal's symmetry. For 107 bulk crystals with that warning, the HSE06 gaps were within 0.1 eV of VASP's. Its effect on the slabs is untested.", "warnings": ["Nothing tests how far the two crystals would react in time, or whether this interface could be grown. Other faces, endings or oxygen contents can give very different values."], "caution": "Some of these results are doubtful; see the notes after them.", "substrate": {"formula": "AgGaS2", "space_group": "I-42d", "lattice_lengths_A": [5.735, 5.735, 10.313], "face": "(110)", "cells_in_the_ending": 1, "outer_planes_before_relaxing": "AgGaS, S at 0.3 Å, AgGaS at 2.1 Å, S at 2.3 Å", "on_the_relaxed_bare_face": "each element's outermost atom lies at a depth of 0.0 Å for S, 1.0 Å for Ag and 1.0 Å for Ga", "hse06_gap_eV": 2.27, "r2scan_rvv10_gap_without_spin_orbit_coupling_eV": 1.56, "spin_orbit_coupling_included": true, "bare_ionisation_energy_eV": 6.52, "bare_electron_affinity_eV": 4.25}, "film": {"formula": "As", "space_group": "R-3m", "lattice_lengths_A": [3.765, 3.765, 10.711], "face": "(0001)", "cells_in_the_ending": 1, "outer_planes_before_relaxing": "As, As at 1.3 Å", "note": "The lattice lengths are the unstrained crystal's, and the bare levels the strained film's.", "bare_work_function_eV": 4.38}, "fit": "7 cells of As(0001) on 2 of AgGaS₂(110), with [10-10] along [1-11], in 83.6 Å² and 144 atoms; the film is strained by +0.7% and −3.4% in the plane and +3.2% along its normal", "values": {"electron_barrier_eV": 0.75, "hole_barrier_eV": 1.52, "work_of_separation_J_per_m2": 0.28, "shortest_distance_across_A": 2.83, "interface_dipole_eV": -0.61}, "standard_errors": {}, "definitions": {"electron_barrier_eV": "The substrate's conduction edge less the Fermi level.", "hole_barrier_eV": "The Fermi level less the substrate's valence edge.", "work_of_separation_J_per_m2": "The energy to part the interface into two relaxed slabs, with the film still strained.", "shortest_distance_across_A": "The shortest distance between an atom of the substrate and one of the film.", "interface_dipole_eV": "How far joining raises the film's levels against the substrate's, from where a common vacuum level puts them."}, "search": ["the learned potential PET-MAD, with D3's dispersion, relaxed 32 placings, and has a work of separation of 0.28 J/m² for this one", "AgGaS₂ ends, before relaxing and in one cell of its face, in AgGaS, S at 0.3 Å, AgGaS at 2.1 Å, S at 2.3 Å", "As ends, before relaxing and in one cell of its face, in As, As at 1.3 Å"], "other_endings": [], "bonding": "shortest distance across 2.83 Å (As–Ga, the film's atom first); contacts within 1.17 times their covalent radii and 0.7 Å of both atoms' shortest: As–Ag 1.2 per nm² at 2.83 Å", "structure": {"cell_A": [[6.56, 0.0, 0.0], [-3.094, 12.75, 0.0], [0.0, 0.0, 50.4]], "symbols": "S Ag Ga S S Ag Ga S S Ag Ga S S Ag Ga S S Ag Ga S S Ag Ga S S Ag Ga S S Ag Ga S S Ag Ga S S Ag Ga S S Ag Ga S S Ag Ga S S Ag Ga S S Ag Ga S S Ag Ga S S Ag Ga S S Ag Ga S S Ag Ga S S Ag Ga S S Ag Ga S S Ag Ga S S Ag Ga S As As As As As As As As As As As As As As As As As As As As As As As As As As As As As As As As As As As As As As As As As As As As As As As As As As As As As As As As", "substrate_atoms": 88, "positions_from_the_learned_potential_A": [[2.85, 5.71, 6.84], [2.27, 3.53, 7.82], [6.1, 0.16, 7.87], [0.04, 2.32, 7.5], [-0.56, 5.52, 9.26], [0.41, 12.63, 9.15], [5.77, 3.25, 9.39], [3.64, 2.44, 9.61], [0.32, 2.53, 11.27], [6.54, 0.02, 11.45], [2.5, 3.18, 11.43], [2.63, 5.46, 11.55], [3.42, 2.27, 13.3], [-0.77, 3.19, 13.45], [3.28, -0.0, 13.45], [-0.44, 5.7, 13.61], [2.84, 5.7, 15.33], [2.51, 3.19, 15.48], [0.0, 0.0, 15.48], [0.14, 2.27, 15.64], [-0.63, 5.46, 17.36], [3.28, 0.0, 17.51], [-0.77, 3.19, 17.51], [3.61, 2.51, 17.66], [0.33, 2.51, 19.38], [0.0, 0.0, 19.54], [2.51, 3.19, 19.54], [2.65, 5.46, 19.69], [3.42, 2.27, 21.41], [-0.77, 3.19, 21.56], [3.28, -0.0, 21.56], [-0.44, 5.7, 21.72], [2.87, 5.65, 23.4], [2.56, 3.11, 23.68], [0.02, 0.03, 23.59], [0.15, 2.3, 23.76], [-0.68, 5.48, 25.49], [0.34, 12.56, 25.85], [5.76, 3.21, 25.63], [3.62, 2.41, 25.91], [0.3, 2.65, 27.54], [6.36, 0.2, 27.34], [2.39, 3.51, 27.49], [2.57, 5.65, 27.87], [1.3, 12.08, 6.84], [0.72, 9.91, 7.82], [4.55, 6.54, 7.87], [-1.5, 8.69, 7.5], [-2.11, 11.9, 9.26], [1.96, 6.26, 9.15], [4.22, 9.62, 9.39], [2.09, 8.81, 9.61], [-1.23, 8.91, 11.27], [4.99, 6.39, 11.45], [0.95, 9.56, 11.43], [1.08, 11.84, 11.55], [1.88, 8.64, 13.3], [-2.32, 9.56, 13.45], [1.73, 6.38, 13.45], [-1.99, 12.07, 13.61], [1.29, 12.07, 15.33], [0.96, 9.56, 15.48], [-1.55, 6.38, 15.48], [-1.4, 8.64, 15.64], [-2.18, 11.83, 17.36], [1.73, 6.38, 17.51], [4.24, 9.56, 17.51], [2.07, 8.89, 17.66], [-1.21, 8.89, 19.38], [-1.55, 6.38, 19.54], [0.96, 9.56, 19.54], [1.1, 11.83, 19.69], [1.88, 8.64, 21.41], [-2.32, 9.56, 21.56], [1.73, 6.38, 21.56], [-1.99, 12.07, 21.72], [1.29, 12.12, 23.48], [0.95, 9.61, 23.56], [-1.54, 6.38, 23.59], [-1.4, 8.65, 23.72], [-2.1, 11.83, 25.42], [1.76, 6.15, 25.57], [4.2, 9.55, 25.58], [2.07, 8.76, 25.71], [-1.25, 8.99, 27.48], [4.97, 6.42, 27.72], [0.74, 9.93, 27.07], [1.23, 11.78, 28.07], [4.15, 8.64, 43.56], [3.06, 10.47, 42.24], [1.9, 12.35, 39.49], [4.02, 8.71, 38.19], [2.96, 10.53, 35.8], [1.87, 12.37, 34.5], [3.94, 8.71, 32.08], [2.88, 10.56, 30.78], [4.09, 5.0, 43.56], [3.01, 6.83, 42.24], [1.85, 8.71, 39.49], [3.96, 5.07, 38.19], [2.91, 6.89, 35.8], [1.82, 8.71, 34.5], [3.89, 5.09, 31.48], [2.83, 7.11, 30.46], [0.84, 6.82, 43.56], [-0.25, 8.65, 42.24], [-1.41, 10.53, 39.49], [0.71, 6.89, 38.19], [-0.35, 8.71, 35.8], [-1.44, 10.54, 34.5], [0.63, 6.85, 31.74], [-0.46, 8.81, 30.72], [4.04, 1.35, 43.56], [2.95, 3.18, 42.24], [1.79, 5.06, 39.49], [3.91, 1.43, 38.19], [2.85, 3.24, 35.8], [1.77, 5.07, 34.5], [3.77, 1.49, 31.7], [2.77, 3.22, 30.21], [0.79, 3.18, 43.56], [-0.3, 5.01, 42.24], [-1.46, 6.88, 39.49], [0.66, 3.25, 38.19], [-0.4, 5.07, 35.8], [-1.48, 6.88, 34.5], [0.54, 3.35, 31.4], [-0.54, 5.26, 30.12], [0.89, 10.46, 43.56], [-0.19, 12.29, 42.24], [1.74, 1.42, 39.49], [0.76, 10.54, 38.19], [-0.29, 12.35, 35.8], [1.71, 1.44, 34.5], [0.67, 10.6, 32.02], [-0.53, 12.32, 30.62], [-2.36, 12.28, 43.56], [6.21, 1.36, 42.24], [5.05, 3.24, 39.49], [-2.49, 12.36, 38.19], [6.11, 1.42, 35.8], [5.03, 3.25, 34.5], [-2.62, 12.45, 32.03], [5.97, 1.32, 30.43]], "relaxed_positions_A": [[2.85, 5.71, 6.84], [2.27, 3.53, 7.82], [6.1, 0.16, 7.87], [0.04, 2.32, 7.5], [-0.56, 5.52, 9.26], [0.41, 12.63, 9.15], [5.77, 3.25, 9.39], [3.64, 2.44, 9.61], [0.32, 2.53, 11.27], [6.54, 0.02, 11.45], [2.5, 3.18, 11.43], [2.63, 5.46, 11.55], [3.42, 2.27, 13.3], [-0.77, 3.19, 13.45], [3.28, 0.0, 13.45], [-0.44, 5.7, 13.61], [2.84, 5.7, 15.33], [2.51, 3.19, 15.48], [0.0, 0.0, 15.48], [0.14, 2.27, 15.64], [-0.63, 5.46, 17.36], [3.28, 0.0, 17.51], [-0.77, 3.19, 17.51], [3.61, 2.51, 17.66], [0.33, 2.51, 19.38], [0.0, 0.0, 19.54], [2.51, 3.19, 19.54], [2.65, 5.46, 19.69], [3.42, 2.27, 21.41], [-0.77, 3.19, 21.56], [3.28, 0.0, 21.56], [-0.44, 5.7, 21.72], [2.86, 5.66, 23.41], [2.57, 3.13, 23.69], [0.01, 0.03, 23.58], [0.15, 2.3, 23.76], [-0.7, 5.47, 25.5], [0.33, 12.56, 25.89], [5.78, 3.2, 25.64], [3.63, 2.4, 25.89], [0.31, 2.62, 27.54], [6.37, 0.18, 27.3], [2.41, 3.49, 27.47], [2.59, 5.63, 27.88], [1.3, 12.08, 6.84], [0.72, 9.91, 7.82], [4.55, 6.54, 7.87], [-1.5, 8.69, 7.5], [-2.11, 11.9, 9.26], [1.96, 6.26, 9.15], [4.22, 9.62, 9.39], [2.09, 8.81, 9.61], [-1.23, 8.91, 11.27], [4.99, 6.39, 11.45], [0.95, 9.56, 11.43], [1.08, 11.84, 11.55], [1.88, 8.64, 13.3], [-2.32, 9.56, 13.45], [1.73, 6.38, 13.45], [-1.99, 12.07, 13.61], [1.29, 12.07, 15.33], [0.96, 9.56, 15.48], [-1.55, 6.38, 15.48], [-1.4, 8.64, 15.64], [-2.18, 11.83, 17.36], [1.73, 6.38, 17.51], [4.24, 9.56, 17.51], [2.07, 8.89, 17.66], [-1.21, 8.89, 19.38], [-1.55, 6.38, 19.54], [0.96, 9.56, 19.54], [1.1, 11.83, 19.69], [1.88, 8.64, 21.41], [-2.32, 9.56, 21.56], [1.73, 6.38, 21.56], [-1.99, 12.07, 21.72], [1.29, 12.13, 23.48], [0.95, 9.62, 23.55], [-1.55, 6.37, 23.59], [-1.39, 8.63, 23.72], [-2.09, 11.81, 25.39], [1.75, 6.17, 25.61], [4.21, 9.54, 25.58], [2.06, 8.77, 25.7], [-1.25, 8.97, 27.48], [5.01, 6.4, 27.8], [0.74, 9.92, 27.07], [1.25, 11.77, 28.08], [4.15, 8.66, 43.45], [3.06, 10.48, 42.13], [1.9, 12.36, 39.39], [4.02, 8.73, 38.09], [2.96, 10.55, 35.7], [1.87, 12.38, 34.41], [3.94, 8.72, 32.11], [2.87, 10.57, 30.8], [4.1, 5.01, 43.45], [3.01, 6.84, 42.13], [1.85, 8.72, 39.39], [3.97, 5.09, 38.09], [2.91, 6.9, 35.7], [1.82, 8.73, 34.4], [3.89, 5.09, 31.53], [2.81, 7.1, 30.52], [0.84, 6.83, 43.45], [-0.24, 8.66, 42.13], [-1.4, 10.54, 39.39], [0.71, 6.91, 38.09], [-0.34, 8.72, 35.7], [-1.43, 10.56, 34.41], [0.61, 6.85, 31.8], [-0.47, 8.8, 30.75], [4.04, 1.37, 43.45], [2.96, 3.2, 42.13], [1.8, 5.08, 39.39], [3.91, 1.44, 38.09], [2.86, 3.26, 35.7], [1.77, 5.08, 34.41], [3.77, 1.5, 31.79], [2.76, 3.21, 30.26], [0.79, 3.19, 43.45], [-0.3, 5.02, 42.13], [-1.46, 6.9, 39.39], [0.66, 3.27, 38.09], [-0.4, 5.08, 35.7], [-1.49, 6.9, 34.4], [0.54, 3.35, 31.48], [-0.54, 5.25, 30.19], [0.9, 10.48, 43.45], [-0.19, 12.31, 42.13], [1.74, 1.44, 39.39], [0.77, 10.55, 38.09], [-0.29, 12.37, 35.7], [1.71, 1.46, 34.41], [0.67, 10.6, 32.06], [-0.51, 12.35, 30.68], [-2.36, 12.3, 43.45], [6.21, 1.38, 42.13], [5.05, 3.26, 39.39], [-2.49, 12.37, 38.09], [6.11, 1.44, 35.7], [5.03, 3.27, 34.4], [-2.63, 12.44, 32.07], [5.95, 1.34, 30.5]], "largest_force_eV_per_A": 0.019}, "notes_on_the_results": {"warnings": ["As has few states at its Fermi level, which its faces, strain or doping can therefore move, and it's calculated without spin–orbit coupling."]}, "run_times": ["structure search with the learned potential PET-MAD and D3 (144 atoms): 269 s on 16 vCPUs (AMD EPYC).", "r²SCAN+rVV10 potentials and edges of a bulk crystal in our DFT code (8 atoms): 6 s on 16 vCPUs (AMD EPYC).", "HSE06 band edges of a bulk crystal in our DFT code (8 atoms): 11 s on 16 vCPUs (AMD EPYC).", "r²SCAN+rVV10 relaxation of a slab in our DFT code, 3 runs (56 to 144 atoms): 155 to 1,052 s each on 16 vCPUs (Intel Xeon).", "r²SCAN+rVV10 single point of a slab in our DFT code, 2 runs (88 to 144 atoms): 77 to 332 s each on 60 vCPUs (AMD EPYC).", "r²SCAN+rVV10 single point of a slab in our DFT code (56 atoms): 348 s on 16 vCPUs (Intel Xeon)."]}